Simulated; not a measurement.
{"material": "amorphous Mg₄₂Al₃₃Si₂₅ oxide", "family": "silicate, aluminate and oxynitride glasses", "design": {"Al": 33, "Mg": 42, "Sr": 0, "La": 0, "Y": 0, "Sc": 0, "Ta": 0, "Ti": 0, "nitrogen": 0}, "nominal_atomic_percent": {"Mg": 17.39, "Al": 13.66, "Si": 10.35, "O": 58.59}, "method": "One small cell of this glass, which a learned potential quenched from the melt. r²SCAN in the DFT code relaxed the atoms without spin, in a cell whose volume the potential had set, and HSE06 was run on the result. A gap lies between a cell's highest filled and lowest empty levels at Γ, so tail and defect states count. The formation energy is from the elements' crystals and O₂ and N₂ molecules, with no correction. The quench is many orders of magnitude faster than any real melt's, and the glass has no hydrogen or pores, so a deposited film may be denser or lighter. This composition may crystallise or unmix when it is really melted.", "check_against_measurements": "None of these values has been checked against measurements.", "atoms_in_the_cell": {"Al": 10, "Mg": 14, "O": 47, "Si": 9}, "shows_crystalline_order": false, "formation_energy_ev_per_atom": -2.982, "r2scan_gap_ev": 4.372, "hse06_gap_ev": 5.458, "relaxation": {"converged": true, "steps": 6, "energy_change_ev": -0.047, "largest_force_left_ev_per_angstrom": 0.038}, "structure_from_the_learned_potential": {"cubic_cell_side_angstrom": 9.939, "positions_angstrom": {"Al": [[1.3, 8.143, 1.054], [1.171, 3.695, 6.641], [4.284, 8.723, 1.244], [4.979, 9.294, 4.22], [5.315, 5.954, 0.426], [1.912, 1.255, 6.631], [3.461, 6.682, 3.087], [5.579, 8.693, 8.513], [2.529, 8.595, 8.002], [4.759, 1.488, 9.937]], "Mg": [[7.478, 1.14, 8.436], [3.99, 3.95, 5.164], [3.768, 7.001, 6.118], [9.219, 1.316, 5.557], [0.835, 5.889, 9.361], [7.801, 8.579, 6.14], [2.02, 1.2, 0.142], [6.362, 6.45, 4.599], [5.799, 4.413, 7.336], [8.616, 5.723, 1.565], [2.94, 4.212, 2.173], [2.269, 1.66, 3.842], [0.61, 5.736, 4.131], [8.763, 8.073, 9.104]], "O": [[0.387, 2.156, 6.984], [9.57, 6.709, 7.916], [8.008, 6.595, 5.682], [4.29, 7.65, 4.324], [3.642, 0.218, 0.551], [5.682, 0.492, 8.859], [5.335, 2.862, 6.283], [9.564, 9.307, 5.885], [9.327, 4.515, 9.783], [5.5, 2.041, 1.478], [4.011, 0.623, 3.335], [4.187, 8.149, 7.628], [7.183, 8.361, 7.956], [4.529, 5.756, 1.988], [2.204, 0.388, 8.1], [5.65, 8.92, 2.374], [7.381, 6.83, 2.763], [9.664, 4.47, 2.765], [5.045, 5.513, 5.828], [1.92, 7.874, 6.47], [1.85, 7.787, 9.36], [0.841, 7.7, 4.083], [1.883, 0.183, 5.187], [8.636, 0.082, 9.666], [9.084, 1.961, 1.622], [8.291, 9.421, 2.301], [4.049, 3.129, 3.408], [2.137, 4.515, 7.874], [6.778, 8.664, 4.452], [2.35, 4.923, 0.421], [2.544, 5.375, 3.826], [5.22, 7.714, 0.088], [0.164, 2.154, 4.052], [0.064, 4.915, 5.987], [6.263, 1.76, 4.065], [7.45, 1.171, 6.389], [7.071, 2.957, 9.022], [7.75, 4.881, 7.618], [4.613, 4.993, 8.962], [6.999, 5.405, 0.255], [1.664, 2.613, 2.054], [3.449, 2.652, 9.433], [0.792, 9.86, 1.221], [5.043, 0.215, 5.766], [2.838, 7.918, 1.964], [9.76, 7.183, 0.839], [2.471, 2.78, 5.768]], "Si": [[5.995, 1.519, 5.71], [1.027, 8.678, 5.33], [9.138, 0.382, 1.228], [5.017, 1.901, 2.99], [0.111, 2.88, 2.599], [7.848, 4.328, 9.231], [8.852, 5.823, 6.797], [7.154, 8.423, 2.852], [3.147, 4.245, 9.14]]}}, "structure_relaxed_by_dft": {"cubic_cell_side_angstrom": 9.939, "positions_angstrom": {"Al": [[1.3, 8.15, 1.043], [1.172, 3.694, 6.643], [4.282, 8.729, 1.239], [4.981, 9.288, 4.213], [5.317, 5.965, 0.428], [1.909, 1.259, 6.629], [3.465, 6.689, 3.088], [5.592, 8.691, 8.512], [2.542, 8.613, 8.005], [4.773, 1.485, 9.937]], "Mg": [[7.474, 1.182, 8.45], [4.019, 3.93, 5.165], [3.775, 7.004, 6.133], [9.214, 1.317, 5.567], [0.831, 5.895, 9.355], [7.801, 8.591, 6.136], [2.016, 1.218, 0.172], [6.357, 6.46, 4.61], [5.803, 4.384, 7.352], [8.62, 5.715, 1.549], [2.941, 4.211, 2.178], [2.265, 1.637, 3.834], [0.596, 5.742, 4.129], [8.76, 8.074, 9.091]], "O": [[0.386, 2.162, 6.995], [9.579, 6.708, 7.92], [8.034, 6.602, 5.654], [4.3, 7.639, 4.336], [3.642, 0.223, 0.545], [5.698, 0.488, 8.863], [5.335, 2.837, 6.297], [9.568, 9.306, 5.917], [9.321, 4.5, 9.773], [5.514, 2.024, 1.48], [4.011, 0.628, 3.342], [4.197, 8.15, 7.632], [7.179, 8.318, 7.941], [4.524, 5.756, 1.987], [2.201, 0.401, 8.101], [5.641, 8.917, 2.378], [7.381, 6.833, 2.752], [9.665, 4.458, 2.757], [5.042, 5.502, 5.842], [1.931, 7.876, 6.472], [1.87, 7.794, 9.36], [0.831, 7.699, 4.096], [1.871, 0.185, 5.193], [8.62, 0.09, 9.659], [9.075, 1.966, 1.606], [8.281, 9.417, 2.29], [4.07, 3.137, 3.399], [2.14, 4.514, 7.88], [6.781, 8.662, 4.45], [2.33, 4.918, 0.434], [2.525, 5.389, 3.804], [5.217, 7.724, 0.088], [0.16, 2.137, 4.046], [0.082, 4.927, 5.988], [6.265, 1.745, 4.071], [7.445, 1.142, 6.402], [7.004, 3.002, 8.988], [7.754, 4.89, 7.596], [4.602, 4.997, 8.971], [7.006, 5.428, 0.236], [1.66, 2.605, 2.05], [3.456, 2.661, 9.449], [0.779, 9.862, 1.223], [5.039, 0.196, 5.77], [2.842, 7.92, 1.961], [9.779, 7.163, 0.834], [2.472, 2.787, 5.762]], "Si": [[5.998, 1.493, 5.718], [1.022, 8.677, 5.344], [9.126, 0.385, 1.222], [5.027, 1.898, 2.991], [0.109, 2.868, 2.6], [7.84, 4.344, 9.212], [8.861, 5.835, 6.789], [7.148, 8.422, 2.855], [3.138, 4.252, 9.158]]}}, "run_times": ["a learned potential's quench at 7 K/ps in LAMMPS, 4 melts to a run, 4 runs (396 atoms): 4,157 to 4,223 s each on 4 vCPUs (AMD EPYC).", "a learned potential's quench of 6 small cells in LAMMPS (77 atoms): 293 s on 4 vCPUs (AMD EPYC).", "r²SCAN relaxation, 6 runs (77 to 82 atoms): 19 to 40 s each on 16 vCPUs (Intel Xeon).", "r²SCAN single point, 6 runs (77 to 82 atoms): 8 to 19 s each on 16 vCPUs (Intel Xeon).", "HSE06 single point, 6 runs (77 to 82 atoms): 20 to 64 s each on 16 vCPUs (Intel Xeon)."]}